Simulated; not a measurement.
{"title": "Ordered monolayers of R–NH₂ (R = phenyl) on bare MgO(100)", "method": "Plane-wave PAW DFT in VASP 6.6.1, at 0 K with no vibrations. rev-vdW-DF2 relaxed the structures, and r²SCAN+rVV10, optB88-vdW and BEEF-vdW are single points on those. The three vdW-DFs use VASP's recommended PAW datasets at 500 eV, and r²SCAN+rVV10 harder ones at 600 eV. The single points have real-space projectors, a dipole correction and on a metal a finer mesh of k-points than the relaxations. Smearing is Gaussian, of 0.15 eV on a metal and otherwise 0.03, and energies are extrapolated to none. At each density, rigid molecules with extended chains were packed from random starts, the learned potential PET-MAD-S with D3 relaxed and varied the best of those, and DFT relaxed the lowest few. The free molecule is the lowest of up to four conformers, with its chain extended. A second search on the potential began from the lowest arrangements of the heads and their protons that it had found with ethyl tails.", "known_errors": "This kind of calculation missed our marks against measured monolayers, each of which was compared at its measured density, or else at the one with the lowest energy per molecule. For 33 layers the change of work function was off by 0.5 to 0.6 eV (69 to 87%, by the functional), mostly too negative, which is about as poor as guessing one value. Only 8 of those were measured from a clean face, and there rev-vdW-DF2 was off by 0.4 eV (56%). The tilts of 22 were off by 23° (109%), mostly too large. The thicknesses of 13 were off by 18%, and the densities of 18 by 19%, both mostly too small. The energies are unchecked. A second, harder search of 55 random layers found a packing over 0.1 eV lower for 3 of them, by up to 0.3 eV (16%). It moved their changes of work function, which depend strongly on the packing, by about 0.14 eV (12%) on average, and by up to 1.6 eV. Finer k-points moved 16 layers' energies by at most 0.02 eV (0.3% on average). The layer is a perfect crystal with at most three molecules in its cell, on a flat face. So small a cell can space the heads unevenly, which overstates a layer's crowding. A real layer has disordered chains, domains and pinholes, and may rebuild the face, as thiolates do on Cu, Ag and Au by binding adatoms. The search started from the stated form of the head, with acidic protons free to move, so another form may be lower. No barrier to forming the layer, or to its falling apart, was calculated. The energies leave out the entropy that a gas loses on binding, and any solvent, so they don't by themselves say which density forms. ", "face": {"name": "bare MgO(100)", "made": "The slab was cut from the bulk crystal, with 3 planes, of which the lowest is held. Its back is bare and relaxed. It keeps the lattice constants of r²SCAN+rVV10, and was relaxed again in each layer's own cell."}, "molecule": {"formula": "C₆H₇N", "smiles": "Nc1ccccc1", "R": "phenyl"}, "equation": "R–NH₂ → RNH₂*", "notation": "* marks what is on the face, and a negative energy is downhill from the clean face and the gas. A tilt is from the face's normal, and the thickness runs from the clean face's highest atom to each molecule's highest, both other than H, and is averaged over the cell's molecules. The change of work function is that of the vacuum level over the face, against that under the slab. It leaves out band bending.", "layers": [{"molecules_per_nm²": 4.55, "area_per_molecule_Å²": 22.0, "molecules_in_the_cell": 2, "k_points": "3×3", "energy_of_the_equation_per_molecule_eV": {"rev-vdW-DF2": -0.87, "r²SCAN+rVV10": -0.99, "optB88-vdW": -1.09, "BEEF-vdW": -0.56}, "energy_per_area_in_rev-vdW-DF2_eV_per_nm²": -4.0, "change_of_work_function_eV": {"rev-vdW-DF2": -0.47, "r²SCAN+rVV10": -0.46, "optB88-vdW": -0.48, "BEEF-vdW": -0.44}, "tilt_of_each_tail_degrees": [43, 44], "thickness_Å": 5.8, "each_molecule's_bonds_to_the_face_Å": ["N–Mg 2.39", "none"], "packings_relaxed_with_the_potential": 240, "DFT's_other_packings_above_it_eV_per_molecule": [0.02, 0.08], "notes_on_the_results": {"doubts": ["Not every molecule has a bond to the face, going by distances."]}}, {"molecules_per_nm²": 3.79, "area_per_molecule_Å²": 26.4, "molecules_in_the_cell": 2, "k_points": "2×3", "energy_of_the_equation_per_molecule_eV": {"rev-vdW-DF2": -0.92, "r²SCAN+rVV10": -1.03, "optB88-vdW": -1.12, "BEEF-vdW": -0.68}, "energy_per_area_in_rev-vdW-DF2_eV_per_nm²": -3.5, "change_of_work_function_eV": {"rev-vdW-DF2": -0.54, "r²SCAN+rVV10": -0.54, "optB88-vdW": -0.56, "BEEF-vdW": -0.53}, "tilt_of_each_tail_degrees": [22, 59], "thickness_Å": 5.4, "each_molecule's_bonds_to_the_face_Å": ["N–Mg 2.45", "N–Mg 2.27"], "packings_relaxed_with_the_potential": 238, "DFT's_other_packings_above_it_eV_per_molecule": [0.0, 0.02]}, {"molecules_per_nm²": 3.25, "area_per_molecule_Å²": 30.8, "molecules_in_the_cell": 2, "k_points": "2×3", "energy_of_the_equation_per_molecule_eV": {"rev-vdW-DF2": -0.94, "r²SCAN+rVV10": -1.05, "optB88-vdW": -1.15, "BEEF-vdW": -0.73}, "energy_per_area_in_rev-vdW-DF2_eV_per_nm²": -3.1, "change_of_work_function_eV": {"rev-vdW-DF2": -0.59, "r²SCAN+rVV10": -0.6, "optB88-vdW": -0.61, "BEEF-vdW": -0.59}, "tilt_of_each_tail_degrees": [50, 59], "thickness_Å": 4.8, "each_molecule's_bonds_to_the_face_Å": ["N–Mg 2.34", "N–Mg 2.32"], "packings_relaxed_with_the_potential": 239, "DFT's_other_packings_above_it_eV_per_molecule": [0.0, 0.03, 0.04]}], "between_the_densities": {"molecules_per_nm²_with_the_lowest_energy_per_molecule": {"rev-vdW-DF2": 3.25, "r²SCAN+rVV10": 3.25, "optB88-vdW": 3.25, "BEEF-vdW": 3.25}, "one_density_is_within_0.05_eV_of_the_lowest_in_every_method": true, "energy_of_each_added_molecule_eV": {"from 3.25 to 3.79 per nm²": {"rev-vdW-DF2": -0.8, "r²SCAN+rVV10": -0.9, "optB88-vdW": -0.9, "BEEF-vdW": -0.4}, "from 3.79 to 4.55 per nm²": {"rev-vdW-DF2": -0.7, "r²SCAN+rVV10": -0.8, "optB88-vdW": -0.9, "BEEF-vdW": 0.0}}, "note": "An added molecule's energy is a small difference between two layers, which magnifies their errors several times."}, "structure_of_one_layer": {"molecules_per_nm²": 3.79, "cell_Å": [[2.966, 8.899, 0.0], [-5.933, 0.0, 0.0], [0.0, 0.0, 30.0]], "atoms_Å": ["Mg -0.02 2.96 1.04 held", "O -1.50 1.48 1.00 held", "Mg -1.51 1.47 3.14", "O -0.02 2.97 3.14", "Mg -0.03 2.94 5.22", "O -1.49 1.49 5.25", "Mg -0.02 5.93 1.04 held", "O -1.50 4.44 1.00 held", "Mg -1.50 4.45 3.14", "O -0.02 5.92 3.16", "Mg -0.02 5.96 5.30", "O -1.51 4.44 5.31", "Mg -0.02 8.89 1.04 held", "O -1.50 7.41 1.00 held", "Mg -1.49 7.41 3.15", "O -0.02 8.89 3.15", "Mg -0.01 8.90 5.33", "O -1.52 7.41 5.29", "Mg -2.98 2.96 1.04 held", "O -4.47 1.48 1.00 held", "Mg -4.46 1.47 3.15", "O -2.99 2.96 3.14", "Mg -2.98 2.95 5.23", "O -4.48 1.49 5.29", "Mg -2.98 5.93 1.04 held", "O 1.46 4.44 1.00 held", "Mg 1.46 4.44 3.14", "O -2.99 5.92 3.14", "Mg -2.98 5.94 5.22", "O 1.47 4.43 5.32", "Mg 2.95 8.89 1.04 held", "O 1.46 7.41 1.00 held", "Mg 1.46 7.41 3.15", "O 2.95 8.89 3.14", "Mg 2.94 8.89 5.23", "O 1.48 7.40 5.28", "N 0.05 5.29 7.66", "C 0.32 5.69 8.97", "C 1.58 5.46 9.55", "C 1.86 5.90 10.84", "C 0.90 6.59 11.58", "C -0.36 6.81 11.02", "C -0.65 6.37 9.73", "H 0.78 4.72 7.20", "H -0.88 4.89 7.47", "H 2.33 4.91 8.97", "H 2.85 5.70 11.27", "H 1.13 6.94 12.59", "H -1.12 7.35 11.58", "H -1.64 6.55 9.29", "N -3.11 -0.03 7.60", "C -2.19 0.70 8.37", "C -2.47 2.03 8.75", "C -1.53 2.76 9.47", "C -0.30 2.19 9.83", "C -0.03 0.87 9.46", "C -0.96 0.13 8.73", "H -3.08 -1.04 7.76", "H -4.07 0.32 7.68", "H -3.44 2.46 8.48", "H -1.75 3.78 9.78", "H 0.42 2.77 10.41", "H 0.91 0.41 9.77", "H -0.75 -0.91 8.45"]}, "run_times": ["rev-vdW-DF2 relaxation of a molecule in VASP, with the learned potential PET-MAD-S choosing the steps (14 atoms): 173 s on 32 vCPUs (AMD EPYC).", "single points of a molecule in VASP, in rev-vdW-DF2, optB88-vdW, BEEF-vdW (14 atoms): 214 s on 32 vCPUs (AMD EPYC).", "single points of a molecule in VASP, in r²SCAN+rVV10 (14 atoms): 139 s on 32 vCPUs (AMD EPYC).", "search over packings with the learned potential PET-MAD-S and D3, 18 runs (50 to 70 atoms): 201 to 494 s each on 32 vCPUs (AMD EPYC, Intel Xeon).", "rev-vdW-DF2 relaxation in VASP, with the learned potential PET-MAD-S choosing the steps, 10 runs (58 to 70 atoms): 203 to 495 s each on 32 vCPUs (AMD EPYC, Intel Xeon).", "rev-vdW-DF2 relaxation in VASP, with the learned potential PET-MAD-S choosing the steps, 9 runs (30 to 42 atoms): 154 to 294 s each on 16 vCPUs (AMD EPYC, Intel Xeon).", "single points in VASP, in rev-vdW-DF2, optB88-vdW, BEEF-vdW, 3 runs (58 to 70 atoms): 183 to 286 s each on 32 vCPUs (AMD EPYC, Intel Xeon).", "single points in VASP, in r²SCAN+rVV10, 6 runs (30 to 70 atoms): 148 to 371 s each on 32 vCPUs (AMD EPYC).", "single points in VASP, in rev-vdW-DF2, with spin, 3 runs (58 to 70 atoms): 167 to 276 s each on 32 vCPUs (AMD EPYC, Intel Xeon).", "single points in VASP, in rev-vdW-DF2, optB88-vdW, BEEF-vdW, 3 runs (30 to 42 atoms): 489 to 646 s each on 16 vCPUs (AMD EPYC, Intel Xeon)."]}